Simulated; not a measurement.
{"reaction": "Ir(Me-amd)(CO)2 + OH → Ir(CH3NC(CH2)NCH3)(CO)2 + H2O", "what": "Abstraction in the gas: OH takes H from C.", "abbreviations": {"Me-amd": "N,N'-dimethylacetamidinate, C4H9N2"}, "about": "One reaction of two uncharged molecules in the gas. The first is a precursor for atomic layer or chemical vapour deposition, a fragment of one or the product of its earlier exchanges, and the other a co-reactant, etchant, by-product or radical that it may meet. Such reactions run where doses overlap, and are only analogues of those on a surface. The reaction was listed by rule, so the same pair may react faster in another way, and its molecules may never have been made. Each is taken as a monomer, though some, such as BH3 and many of Al's, dimerise. Formulas show which atoms are joined, and no multiple bonds.", "method": {"program": "PySCF 2.15.1, in Gaussian basis sets with density fitting. Elements beyond Kr have scalar-relativistic core potentials, and lighter ones no relativity.", "search": "The learned potential OrbMol-v2 searched each molecule's shapes, conformers and spins. It sought the path from random guesses with the bonds half made, and by drawing the free molecules together, and followed each saddle down on both sides. Isomers of one complex are taken to interconvert freely.", "structures": "The lowest few forms of each molecule and the lowest path's saddles were relaxed in ωB97X-D3(BJ), in def2-TZVP with def2-SVP on C and H. So were that path's intermediates, and the reactants' complex and the deepest one where the potential binds them by over 34 kJ/mol, in one whole spin. That functional also gave the harmonic vibrations (by finite differences), the dipoles, the Mayer bond orders and the Hirshfeld charges, whose free atoms are spherical, spin-restricted Hartree–Fock ones.", "energies": "Single points on those structures in def2-TZVPD, with no counterpoise correction. ωB97M-V is the main method, and each molecule has the spin that is lowest in it. Open shells are unrestricted, and so is a singlet saddle, pair's complex or molecule with a partly filled d shell, where ωB97X-D3(BJ) finds that lower. Those states were tested for stability only in that functional, from which the others start. The d⁰ molecules of Cr, Ru and Os were tested too, unless a doubt says otherwise, but are taken as open shells only where all four functionals prefer that by 8 kJ/mol or more, since exact exchange favours it. Other singlet molecules are restricted and untested. r²SCAN has no exact exchange, and usually puts barriers too low. Spin–orbit coupling is left out, but for the levels of free O, OH and halogen atoms, which are from separate first-order PBE0 runs in our DFT code.", "thermal_terms": "Ideal gases at 1 bar, of rigid rotors with unscaled harmonic vibrations, each in one conformer. The entropy of modes under about 100 cm⁻¹ is damped by Grimme's formula. All the methods share these terms.", "rates": "Transition-state theory from the free reactants over each saddle, with Eckart's tunnelling. That is in series with their meeting, as hard spheres 5 Å across, and with the products' parting, by detailed balance with such a meeting (or for a single product, with its falling apart at kT/h). They're forward rates, in the limit of high pressure, with any complex in a steady state. An error of 10 kJ/mol changes one eightfold at 300 °C. The shared entropies' error can be tenfold too, and isn't in the spread."}, "known_errors": ["Against measurements on small molecules, ωB97M-V missed three of our five marks. Its reaction enthalpies are off by 7 kJ/mol on average (8%) in 27 cases with no transition metal, which passed, and by 20 (24%) in 14 with one, which missed. Its 16 rates of abstraction are off threefold on average, which passed. Its 12 other rates are off twentyfold, and their changes between like cases by 106%, which missed. The worst are its only two of transition metals: Ti(NMe2)4 with NH3 is ten million times too slow, for no known reason, and Fe(CO)4 with H2, which changes spin, 20,000 times too fast. Its 20 activation energies are off by 7 kJ/mol (42%), which missed. In that order CCSD(T), which lacks that Ti case, is off by 6%, 16%, elevenfold, eightfold and 21%. Four more cases have no calculated rate. Nearly all the rates are of silanes and germanes, and none is of Mo, W, Ru, Rh or Ir, nor of an exchange between centres, a silylation, an addition to an oxo or a transfer of O.", "In 47 random cases with a rate, most of them small, a separate search from other random starts gave one over ten times higher in 1 (2%), by 300,000 times, and over ten times lower in 2.", "DFT refines only the potential's lowest saddle for a stage, unless that fails. "], "molecules": {"Ir(Me-amd)(CO)2": {"spin": "singlet", "reacting_bonds": ["C–H 1.10 Å, order 0.94"], "charges_e": ["Ir +0.06", "C -0.10"], "dipole_D": 4.9, "symmetry_number": 1}, "OH": {"spin": "doublet", "dipole_D": 1.75, "symmetry_number": 1}, "Ir(CH3NC(CH2)NCH3)(CO)2": {"spin": "doublet", "charges_e": ["Ir +0.07"], "dipole_D": 4.69, "symmetry_number": 1}, "H2O": {"spin": "singlet", "reacting_bonds": ["O–H 0.96 Å, order 1.00"], "dipole_D": 2.05, "symmetry_number": 2}}, "reaction_enthalpy_at_298_K_kJ_mol": {"ωB97M-V": -86.8, "PW6B95-D3(BJ)": -92.6, "PBE0-D3(BJ)": -92.9, "r²SCAN-D4": -103.6, "range": "16.8 kJ/mol, 18% of their mean size", "signs": "agree"}, "of_which_zero_point_kJ_mol": -1.9, "reaction_entropy_at_298_K_J_mol_K": 2.9, "ωB97M-V_reaction_free_energy_at_1_bar_kJ_mol": {"100 °C": -88.2, "200 °C": -89.1, "300 °C": -90.2, "400 °C": -91.3}, "paths": [{"whole_spin": "doublet", "tries": 224, "path": "The lowest found. A lower one may exist.", "stages": [{"saddle_between": "the reactants' complex and the products' complex, by descents on the potential, whose saddle is like this one", "imaginary_mode_cm-1": "1326i", "enthalpy_over_the_free_reactants_at_298_K_kJ_mol": {"ωB97M-V": -29.5, "PW6B95-D3(BJ)": -20.3, "PBE0-D3(BJ)": -25.8, "r²SCAN-D4": -48.7, "range": "28.4 kJ/mol, 91% of their mean size", "signs": "agree"}, "of_which_zero_point_kJ_mol": 3.5, "entropy_at_298_K_J_mol_K": -186.5, "parting": ["C–H 1.47 Å, order 0.50"], "forming": ["O–H 1.23 Å, order 0.47"], "other_bonds_between_the_two": ["Ir–O 2.28 Å, order 0.40"], "charge_on_the_first_reactants_atoms_e": 0.14, "spin_on_them": 0.83, "structure_Å": "Ir 0.00 0.00 0.00; C -1.65 -1.51 2.19; H -1.92 -1.47 3.26; H -1.05 -2.42 2.03; H -2.58 -1.59 1.62; N -0.95 -0.30 1.80; C 0.25 0.00 2.38; C 0.98 -0.89 3.21; H 1.28 -1.53 1.92; H 0.41 -1.58 3.83; H 1.90 -0.51 3.67; N 0.82 0.98 1.62; C 2.22 1.30 1.80; H 2.50 2.09 1.08; H 2.40 1.68 2.81; H 2.89 0.43 1.64; C -1.14 -0.96 -1.17; O -1.85 -1.55 -1.84; C 1.06 0.68 -1.42; O 1.72 1.11 -2.24; O 1.23 -1.79 0.72; H 2.12 -1.83 0.35"}], "lowest_complexes_found": [{"what": "the reactants' complex", "enthalpy_over_the_free_reactants_at_298_K_kJ_mol": {"ωB97M-V": -124.2, "PW6B95-D3(BJ)": -114.6, "PBE0-D3(BJ)": -116.4, "r²SCAN-D4": -136.3, "range": "21.7 kJ/mol, 18% of their mean size", "signs": "agree"}, "entropy_at_298_K_J_mol_K": -151.0, "parting": ["C–H 1.10 Å, order 0.94"], "forming": ["O–H 3.35 Å, order 0.00"], "other_bonds_between_the_two": ["Ir–O 2.12 Å, order 0.72"], "charge_on_the_first_reactants_atoms_e": 0.29, "spin_on_them": 0.77}]}], "rates": {"°C": [100, 200, 300, 400], "log10_rate_constant_cm3_per_molecule_and_s": {"ωB97M-V": [-11.9, -12.4, -12.7, -12.9], "PW6B95-D3(BJ)": [-13.2, -13.4, -13.6, -13.6], "PBE0-D3(BJ)": [-12.4, -12.8, -13.1, -13.2], "r²SCAN-D4": [-9.5, -10.3, -11.0, -11.4], "range": [3.7, 3.1, 2.6, 2.2]}, "ωB97M-V_log10_chance_per_collision": [-2.6, -3.2, -3.6, -3.8], "ωB97M-V_limited_at_300_°C_by": "a saddle", "ωB97M-V_tunnelling_factor_at_the_highest_saddle": [1.0, 1.0, 1.0, 1.0]}, "doubts": ["Some of these results are doubtful; see the notes after them."], "notes_on_the_results": {"doubts": ["Its highest saddle lies below the free reactants in electronic energy, where transition-state theory overstates the rate. No barrier was sought on the way into the complex before it."]}, "run_times": ["search over shapes, conformers and spins, with the learned potential OrbMol-v2, 4 runs (2 to 20 atoms): 9 to 117 s each on 4 vCPUs (AMD EPYC, Intel Xeon).", "ωB97X-D3(BJ) relaxations and vibrations, and single points in four functionals, in PySCF (20 atoms): 1,633 s on 16 vCPUs (AMD EPYC).", "ωB97X-D3(BJ) relaxations and vibrations, and single points in four functionals, in PySCF, 2 runs (2 to 3 atoms): 7 to 18 s each on 4 vCPUs (AMD EPYC).", "ωB97X-D3(BJ) relaxations and vibrations, and single points in four functionals, in PySCF (19 atoms): 4,722 s on 8 vCPUs (AMD EPYC).", "search for a reaction's path, with the learned potential OrbMol-v2, 2 runs (22 atoms): 1,059 to 1,459 s each on 16 vCPUs (AMD EPYC).", "ωB97X-D3(BJ) saddle search and vibrations, and single points in four functionals, in PySCF (22 atoms): 2,046 s on 16 vCPUs (AMD EPYC).", "ωB97X-D3(BJ) relaxation of a complex, its vibrations, and single points in four functionals, in PySCF (22 atoms): 3,023 s on 16 vCPUs (AMD EPYC)."]}